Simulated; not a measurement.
{"reaction": "Zr(CH3O)3Cl + CH3OH → Zr(CH3O)4 + HCl", "what": "Protolysis in the gas: the CH3O of CH3OH takes the place of Cl on Zr, and that leaves with its H.", "about": "One reaction of two uncharged molecules in the gas. The first is a precursor for atomic layer or chemical vapour deposition, a fragment of one or the product of its earlier exchanges, and the other a co-reactant, etchant, by-product or radical that it may meet. Such reactions run where doses overlap, and are only analogues of those on a surface. The reaction was listed by rule, so the same pair may react faster in another way, and its molecules may never have been made. Each is taken as a monomer, though some, such as BH3 and many of Al's, dimerise. Formulas show which atoms are joined, and no multiple bonds.", "method": {"program": "PySCF 2.15.1, in Gaussian basis sets with density fitting. Elements beyond Kr have scalar-relativistic core potentials, and lighter ones no relativity.", "search": "The learned potential OrbMol-v2 searched each molecule's shapes, conformers and spins. It sought the path from random guesses with the bonds half made, and by drawing the free molecules together, and followed each saddle down on both sides. Isomers of one complex are taken to interconvert freely.", "structures": "The lowest few forms of each molecule and the lowest path's saddles were relaxed in ωB97X-D3(BJ), in def2-TZVP with def2-SVP on C and H. So were that path's intermediates, and the reactants' complex and the deepest one where the potential binds them by over 34 kJ/mol, in one whole spin. That functional also gave the harmonic vibrations (by finite differences), the dipoles, the Mayer bond orders and the Hirshfeld charges, whose free atoms are spherical, spin-restricted Hartree–Fock ones.", "energies": "Single points on those structures in def2-TZVPD, with no counterpoise correction. ωB97M-V is the main method, and each molecule has the spin that is lowest in it. Open shells are unrestricted, and so is a singlet saddle, pair's complex or molecule with a partly filled d shell, where ωB97X-D3(BJ) finds that lower. Those states were tested for stability only in that functional, from which the others start. The d⁰ molecules of Cr, Ru and Os were tested too, unless a doubt says otherwise, but are taken as open shells only where all four functionals prefer that by 8 kJ/mol or more, since exact exchange favours it. Other singlet molecules are restricted and untested. r²SCAN has no exact exchange, and usually puts barriers too low. Spin–orbit coupling is left out, but for the levels of free O, OH and halogen atoms, which are from separate first-order PBE0 runs in our DFT code.", "CCSD(T)": "On restricted Hartree–Fock orbitals with a frozen core, in def2-TZVPP, plus MP2's change on going to def2-QZVPP. It isn't extrapolated to a complete basis. Transition metals' outer s and p shells, and the d shells of Ga to Br and In to I, are correlated in these valence bases with no counterpoise correction, which overbinds their saddles and complexes (by up to 26 kJ/mol, or 39%, in a few tests in MP2).", "thermal_terms": "Ideal gases at 1 bar, of rigid rotors with unscaled harmonic vibrations, each in one conformer. The entropy of modes under about 100 cm⁻¹ is damped by Grimme's formula. All the methods share these terms."}, "known_errors": ["Against measurements on small molecules, ωB97M-V missed three of our five marks. Its reaction enthalpies are off by 7 kJ/mol on average (8%) in 27 cases with no transition metal, which passed, and by 20 (24%) in 14 with one, which missed. Its 16 rates of abstraction are off threefold on average, which passed. Its 12 other rates are off twentyfold, and their changes between like cases by 106%, which missed. The worst are its only two of transition metals: Ti(NMe2)4 with NH3 is ten million times too slow, for no known reason, and Fe(CO)4 with H2, which changes spin, 20,000 times too fast. Its 20 activation energies are off by 7 kJ/mol (42%), which missed. In that order CCSD(T), which lacks that Ti case, is off by 6%, 16%, elevenfold, eightfold and 21%. Four more cases have no calculated rate. Nearly all the rates are of silanes and germanes, and none is of Mo, W, Ru, Rh or Ir, nor of an exchange between centres, a silylation, an addition to an oxo or a transfer of O.", "In 47 random cases with a rate, most of them small, a separate search from other random starts gave one over ten times higher in 1 (2%), by 300,000 times, and over ten times lower in 2.", "DFT refines only the potential's lowest saddle for a stage, unless that fails. "], "molecules": {"Zr(CH3O)3Cl": {"spin": "singlet", "reacting_bonds": ["Zr–Cl 2.39 Å, order 0.92"], "charges_e": ["Zr +0.81"], "dipole_D": 3.9, "symmetry_number": 3}, "CH3OH": {"spin": "singlet", "reacting_bonds": ["H–O 0.96 Å, order 0.98"], "dipole_D": 1.78, "symmetry_number": 1}, "Zr(CH3O)4": {"spin": "singlet", "reacting_bonds": ["Zr–O 1.93 Å, order 0.85"], "charges_e": ["Zr +0.87"], "dipole_D": 0.01, "symmetry_number": 12}, "HCl": {"spin": "singlet", "reacting_bonds": ["H–Cl 1.28 Å, order 0.99"], "dipole_D": 1.26, "symmetry_number": 1}}, "reaction_enthalpy_at_298_K_kJ_mol": {"ωB97M-V": 36.0, "PW6B95-D3(BJ)": 37.4, "PBE0-D3(BJ)": 40.4, "r²SCAN-D4": 38.5, "CCSD(T)": 34.3, "range": "6.1 kJ/mol, 16% of their mean size", "signs": "agree"}, "of_which_zero_point_kJ_mol": -13.1, "reaction_entropy_at_298_K_J_mol_K": -16.4, "ωB97M-V_reaction_free_energy_at_1_bar_kJ_mol": {"100 °C": 43.0, "200 °C": 45.9, "300 °C": 48.8, "400 °C": 51.7}, "paths": [{"whole_spin": "singlet", "tries": 200, "path": "The lowest found, which DFT didn't confirm whole, so it has no rate. A lower one may exist.", "stages": [{"no_saddle_in_DFT": "The potential has one between the reactants' complex and the products' complex. DFT converged no saddle from it.", "electronic_energy_of_the_potentials_saddle_over_the_free_reactants_kJ_mol": {"ωB97M-V": 20.0, "PW6B95-D3(BJ)": 22.1, "PBE0-D3(BJ)": 18.4, "r²SCAN-D4": 10.6, "range": "11.5 kJ/mol, 65% of their mean size", "signs": "agree"}}], "lowest_complexes_found": [{"what": "the reactants' complex", "enthalpy_over_the_free_reactants_at_298_K_kJ_mol": {"ωB97M-V": -56.4, "PW6B95-D3(BJ)": -48.5, "PBE0-D3(BJ)": -49.9, "r²SCAN-D4": -56.1, "range": "7.9 kJ/mol, 15% of their mean size", "signs": "agree"}, "entropy_at_298_K_J_mol_K": -148.8, "parting": ["Zr–Cl 2.45 Å, order 0.79", "H–O 0.97 Å, order 0.94"], "forming": ["Zr–O 2.35 Å, order 0.27", "H–Cl 2.61 Å, order 0.03"], "charge_on_the_first_reactants_atoms_e": -0.21}]}], "run_times": ["search over shapes, conformers and spins, with the learned potential OrbMol-v2, 4 runs (2 to 21 atoms): 10 to 52 s each on 4 vCPUs (AMD EPYC).", "ωB97X-D3(BJ) relaxations and vibrations, and single points in four functionals, in PySCF, 2 runs (17 to 21 atoms): 1,069 to 1,828 s each on 8 vCPUs (AMD EPYC).", "ωB97X-D3(BJ) relaxations and vibrations, and single points in four functionals, in PySCF, 2 runs (2 to 6 atoms): 8 to 31 s each on 4 vCPUs (AMD EPYC).", "search for a reaction's path, with the learned potential OrbMol-v2, 2 runs (23 atoms): 841 to 1,012 s each on 16 vCPUs (AMD EPYC).", "ωB97X-D3(BJ) saddle search and vibrations, and single points in four functionals, in PySCF (23 atoms): 25,969 s on 16 vCPUs (Intel Xeon).", "ωB97X-D3(BJ) relaxation of a complex, its vibrations, and single points in four functionals, in PySCF (23 atoms): 2,441 s on 16 vCPUs (AMD EPYC).", "CCSD(T) in a triple-zeta basis, and MP2 in that and a quadruple-zeta one, in PySCF, 2 runs (17 to 21 atoms): 3,257 to 10,876 s each on 32 vCPUs (AMD EPYC).", "CCSD(T) in a triple-zeta basis, and MP2 in that and a quadruple-zeta one, in PySCF, 2 runs (2 to 6 atoms): 4 to 21 s each on 4 vCPUs (AMD EPYC)."]}